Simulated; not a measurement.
{"series": "Adsorption of the compounds MCl4 on α-cristobalite SiO₂(101) with 4.9 Cl per nm²", "what_changes": "the central atom M", "about": "These values are gathered from the members' own records, and the series may have further members that aren't given here. A pair of members is compared in the methods that have both. The methods disagree on it if two put it in opposite orders, each by more than any stated margin, and it's otherwise too close to tell if one is within that margin. Signs are counted likewise. A percentage is null where the mean size is within the margin. Agreement between methods doesn't show that they're right.", "quantities": [{"quantity": "adsorption energy, in eV", "methods_and_checks": ["Plane-wave PAW DFT, with one adsorbate in a periodic slab's cell. A learned potential proposed the poses, r²SCAN+rVV10 relaxed the best, and the other functionals took its lowest structure, which they relaxed again on metals and left as it was elsewhere, so another form may be lower in them. Each value is for the lowest structure found in which the adsorbate stays whole, counted from the clean slab and the free adsorbate, and is negative for binding. A member that reacted in every start, or in effect in its lowest structure, is missing. Reactions weren't searched for and no barrier was calculated, so a member with no remark on a lower product may be only metastable too. Members can also differ in their cell, as each one's coverage shows, and unlike surfaces in their slab's thickness and in how fully they're ended."], "members": [{"member": "SiCl4", "note": "0.6 per nm²; no bond to the surface; its class is unchecked against measurements", "r²SCAN+rVV10": -0.32, "rev-vdW-DF2": -0.28, "RPBE-D3": -0.27, "HSE06-D3": -0.43, "ωB97M-V": -0.39}, {"member": "ZrCl4", "note": "0.6 per nm²; Zr bonded to the surface's Cl at 3.08 Å; its class is unchecked against measurements", "r²SCAN+rVV10": -0.39, "rev-vdW-DF2": -0.31, "RPBE-D3": -0.26, "HSE06-D3": -0.52, "ωB97M-V": -0.46}, {"member": "HfCl4", "note": "0.6 per nm²; Hf bonded to the surface's Cl at 3.13 Å; its class is unchecked against measurements", "r²SCAN+rVV10": -0.37, "rev-vdW-DF2": -0.29, "RPBE-D3": -0.25, "HSE06-D3": -0.5, "ωB97M-V": -0.45}], "agreement": {"margin": 0.05, "all methods": {"on_each_member's_sign": {"agree": 3, "disagree": 0}, "on_each_pair's_order": {"agree": 0, "disagree": 0, "too_close_to_tell": 3}}, "rev-vdW-DF2 against r²SCAN+rVV10": {"on_each_member's_sign": {"agree": 3, "disagree": 0}, "on_each_pair's_order": {"agree": 0, "disagree": 0, "too_close_to_tell": 3}, "mean_difference": 0.0667, "mean_absolute_difference_as_percent_of_the_mean_size": 18.5, "mean_absolute_difference_in_changes_between_members_as_percent_of_their_mean_size": null}, "RPBE-D3 against r²SCAN+rVV10": {"on_each_member's_sign": {"agree": 3, "disagree": 0}, "on_each_pair's_order": {"agree": 0, "disagree": 0, "too_close_to_tell": 3}, "mean_difference": 0.1, "mean_absolute_difference_as_percent_of_the_mean_size": 27.8, "mean_absolute_difference_in_changes_between_members_as_percent_of_their_mean_size": null}, "HSE06-D3 against r²SCAN+rVV10": {"on_each_member's_sign": {"agree": 3, "disagree": 0}, "on_each_pair's_order": {"agree": 1, "disagree": 0, "too_close_to_tell": 2}, "mean_difference": -0.123, "mean_absolute_difference_as_percent_of_the_mean_size": 34.3, "mean_absolute_difference_in_changes_between_members_as_percent_of_their_mean_size": null}, "ωB97M-V against r²SCAN+rVV10": {"on_each_member's_sign": {"agree": 3, "disagree": 0}, "on_each_pair's_order": {"agree": 1, "disagree": 0, "too_close_to_tell": 2}, "mean_difference": -0.0733, "mean_absolute_difference_as_percent_of_the_mean_size": 20.4, "mean_absolute_difference_in_changes_between_members_as_percent_of_their_mean_size": null}}}]}